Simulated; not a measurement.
{"material": "Cmcm ScGe₂(010) on P4/nmm WO₃(001)", "family": "metals on semiconductors and insulators", "design": {"substrate": "WO3", "film": "ScGe2", "fit": 1}, "method": "One abrupt interface between two stoichiometric slabs in vacuum, at 0 K, with the film strained to the substrate. Indices are on the axes of each space group's standard setting. Each crystal was relaxed beforehand in r²SCAN+rVV10 in VASP. The learned potential PET-MAD ranked its faces and endings, and with D3 chose the arrangement, and but for magnetic metals and some other magnets set the film's thinning and inner displacements and each slab's far face, which DFT holds as they are. r²SCAN+rVV10 in our DFT code (PAW, 480 eV, dipole correction) relaxed up to 6 Å on each side of the interface, and the same atoms of each slab alone, for up to three pairs of endings. The values are those of the pair with the highest work of separation less the cost of its two cuts, which is the potential's less what the bare slabs gain in DFT. Band edges are those of the unstrained bulk crystals in HSE06, plus any spin–orbit shift from r²SCAN in VASP, lined up by the atoms' potentials in each slab's middle, and followed to the interface along any field there.", "check_against_measurements": {"summary": "The barriers were compared with published measurements on 249 pairs, whatever face was measured and with a pair's two barriers related by its measured gap, and were 0.45 eV off for electrons and 0.53 for holes (root mean square), with the largest misses on wide gaps. Their differences between two substrates under one metal beat predicting none, though for electrons only narrowly without the gaps of over 5 eV, but those between two metals on one substrate didn't: they were 0.44 eV off against 0.38, though 70% of those measured at 0.2 eV or more had the right sign. The works were compared with those of 62 pairs, mostly from liquid drops on ceramics or glass and then raised by 28% (the median by which the solid metals' calculated surface energies exceed their liquids' measured surface tensions), and were 0.76 J/m² too high on average, most of all on nitrides, SiC and diamond, and their differences were worse than predicting none (1.04 against 0.54 J/m²). The dipole is unchecked. Where two metals' barriers were calculated to differ by 0.65 eV or more, the measured difference was typically a third of that, so a ranking of metals is the calculation's, and may not hold in real contacts. The 25 electron barriers that were calculated at 0.6 eV or less, with 1.5 eV or more for holes, were 0.5 eV too low on average. About a fifth of the library was added after this comparison: most of its magnets, ordered alloys and semimetals, every crystal of over 24 atoms, and those with Pr, Nd or a noble gas. Eleven electron barriers with those metals, seven of them Cr's, were then 0.77 eV off, or 0.43 without Cr on BN, which was 2.2 eV too low. Three more were stopped unfinished.", "properties": {"electron barrier": {"bar": "missed, with an error in a change of substrate of 0.63 eV, against a bar of 0.40 and 1.31 for predicting no change", "least_change_taken_as_resolved": "0.65 eV"}, "hole barrier": {"bar": "missed, with an error in a change of substrate of 0.80 eV, against a bar of 0.40 and 1.71 for predicting no change", "least_change_taken_as_resolved": "0.8 eV"}}, "failed": {"a barrier's change between two metals on one substrate": "an error of 0.44 eV, against a bar of 0.40 and 0.38 for predicting no change", "work of separation": "an error in a change of 1.04 J/m², against a bar of 0.45 and 0.54 for predicting no change"}}, "known_limit": "Against measurements of liquid metals on crystals with a gap, this method's works of separation did worse than predicting no change. They are those of ideal, clean faces, and can be many times the measured ones, above all on diamond, SiC and nitrides.", "warnings": ["Nothing tests how far the two crystals would react in time, or whether this interface could be grown. Other faces, endings or oxygen contents can give very different values."], "caution": "Some of these results are doubtful; see the notes after them.", "substrate": {"formula": "WO3", "space_group": "P4/nmm", "lattice_lengths_A": [5.302, 5.302, 3.92], "face": "(001)", "cells_in_the_ending": 1, "outer_planes_before_relaxing": "O, WO₄ at 2.0 Å, W at 2.3 Å (the cut goes through a plane of O₂, and leaves it partly filled, with O)", "on_the_relaxed_bare_face": "each element's outermost atom lies at a depth of 0.0 Å for O and 1.7 Å for W", "hse06_gap_eV": 1.66, "r2scan_rvv10_gap_without_spin_orbit_coupling_eV": 0.94, "spin_orbit_coupling_included": true, "bare_ionisation_energy_eV": 8.54, "bare_electron_affinity_eV": 6.88}, "film": {"formula": "ScGe2", "space_group": "Cmcm", "lattice_lengths_A": [3.868, 14.955, 3.777], "face": "(010)", "cells_in_the_ending": 1, "outer_planes_before_relaxing": "Sc, Ge at 0.7 Å, Ge at 2.4 Å", "on_the_relaxed_bare_face": "each element's outermost atom lies at a depth of 0.0 Å for Sc and 0.3 Å for Ge", "note": "The lattice lengths are the unstrained crystal's, and the bare levels the strained film's.", "bare_work_function_eV": 2.71}, "fit": "2 cells of ScGe₂(010) on 1 of WO₃(001), with [10-1] along [100], in 28.1 Å² and 72 atoms; the film is strained by −0.7% and −3.1% in the plane and +1.9% along its normal", "values": {"electron_barrier_eV": -0.94, "hole_barrier_eV": 2.6, "work_of_separation_J_per_m2": 2.12, "shortest_distance_across_A": 2.01, "interface_dipole_eV": -3.23}, "standard_errors": {"electron_barrier_eV": 0.94, "hole_barrier_eV": 0.94, "interface_dipole_eV": 0.94}, "definitions": {"electron_barrier_eV": "The substrate's conduction edge less the Fermi level.", "hole_barrier_eV": "The Fermi level less the substrate's valence edge.", "work_of_separation_J_per_m2": "The energy to part the interface into two relaxed slabs, with the film still strained.", "shortest_distance_across_A": "The shortest distance between an atom of the substrate and one of the film.", "interface_dipole_eV": "How far joining raises the film's levels against the substrate's, from where a common vacuum level puts them.", "standard_errors": "Rough allowances for tied endings, a field in a slab, charge in r²SCAN's bands or a semimetal's gap on the k-mesh. They aren't statistical, and leave out the method's own error."}, "search": ["the learned potential PET-MAD, with D3's dispersion, relaxed 32 placings of 2 pairs of endings, and has a work of separation of 2.24 J/m² for this one", "WO₃ ends, before relaxing and in one cell of its face, in O, WO₄ at 2.0 Å, W at 2.3 Å (the cut goes through a plane of O₂, and leaves it partly filled, with O)", "ScGe₂ ends, before relaxing and in one cell of its face, in Sc, Ge at 0.7 Å, Ge at 2.4 Å"], "other_endings": [], "bonding": "shortest distance across 2.01 Å (Sc–O, the film's atom first); contacts within 1.17 times their covalent radii and 0.7 Å of both atoms' shortest: Sc–O 14.2 per nm² at 2.01–2.33 Å", "structure": {"cell_A": [[5.302, 0.0, 0.0], [0.0, 5.302, 0.0], [0.0, 0.0, 51.2]], "symbols": "O W O O O O W O O W O O O O W O O W O O O O W O O W O O O O W O O W O O O O W O O W O O O O W O Ge Ge Sc Ge Ge Sc Ge Ge Sc Ge Ge Sc Ge Ge Sc Ge Ge Sc Ge Ge Sc Ge Ge Sc", "substrate_atoms": 48, "positions_from_the_learned_potential_A": [[5.3, 2.65, 6.78], [0.01, 2.65, 8.47], [3.95, 1.3, 8.75], [1.35, 1.3, 8.74], [1.35, 4.01, 8.73], [3.94, 4.0, 8.73], [2.66, 0.0, 9.16], [5.3, 2.66, 10.79], [2.65, 5.3, 10.88], [0.0, 2.65, 12.55], [3.98, 1.33, 12.8], [1.33, 1.33, 12.8], [1.33, 3.98, 12.8], [3.98, 3.98, 12.8], [2.65, 0.0, 13.06], [0.0, 2.65, 14.71], [2.65, 0.0, 14.81], [0.0, 2.65, 16.47], [3.98, 1.33, 16.72], [1.33, 1.33, 16.72], [1.33, 3.98, 16.72], [3.98, 3.98, 16.72], [2.65, 0.0, 16.98], [0.0, 2.65, 18.63], [2.65, 0.0, 18.73], [0.0, 2.65, 20.39], [3.98, 1.33, 20.64], [1.33, 1.33, 20.64], [1.33, 3.98, 20.64], [3.98, 3.98, 20.64], [2.65, 0.0, 20.9], [0.0, 2.65, 22.55], [2.65, 0.0, 22.65], [0.0, 2.65, 24.31], [3.98, 1.33, 24.56], [1.33, 1.33, 24.56], [1.33, 3.98, 24.56], [3.98, 3.98, 24.56], [2.65, 0.0, 24.65], [5.3, 2.65, 26.49], [2.66, 0.0, 26.59], [0.0, 2.65, 28.21], [3.98, 1.33, 28.44], [1.25, 1.4, 28.98], [1.32, 3.97, 28.43], [4.05, 3.9, 28.99], [2.65, 0.0, 28.45], [2.64, 5.3, 30.37], [2.65, 5.3, 44.42], [2.64, 2.65, 44.41], [1.32, 3.97, 42.12], [1.32, 1.32, 41.43], [2.64, 2.65, 39.74], [2.64, 5.3, 38.99], [3.97, 3.97, 36.79], [1.32, 3.97, 36.75], [5.29, 5.29, 34.56], [2.64, 5.29, 33.69], [1.22, 3.87, 32.16], [3.91, 4.03, 31.25], [5.3, 2.65, 44.42], [5.29, 5.3, 44.41], [3.97, 1.32, 42.12], [3.97, 3.97, 41.43], [5.29, 5.3, 39.74], [5.29, 2.65, 38.99], [1.32, 1.32, 36.79], [3.97, 1.32, 36.75], [2.64, 2.64, 34.56], [5.29, 2.64, 33.95], [4.07, 1.42, 32.16], [1.38, 1.25, 31.26]], "relaxed_positions_A": [[5.3, 2.65, 6.78], [0.01, 2.65, 8.47], [3.95, 1.3, 8.75], [1.35, 1.3, 8.74], [1.35, 4.01, 8.73], [3.94, 4.0, 8.73], [2.66, 0.0, 9.16], [5.3, 2.66, 10.79], [2.65, 5.3, 10.88], [0.0, 2.65, 12.55], [3.98, 1.33, 12.8], [1.33, 1.33, 12.8], [1.33, 3.98, 12.8], [3.98, 3.98, 12.8], [2.65, 0.0, 13.06], [0.0, 2.65, 14.71], [2.65, 0.0, 14.81], [0.0, 2.65, 16.47], [3.98, 1.33, 16.72], [1.33, 1.33, 16.72], [1.33, 3.98, 16.72], [3.98, 3.98, 16.72], [2.65, 0.0, 16.98], [0.0, 2.65, 18.63], [2.65, 0.0, 18.73], [0.0, 2.65, 20.39], [3.98, 1.33, 20.64], [1.33, 1.33, 20.64], [1.33, 3.98, 20.64], [3.98, 3.98, 20.64], [2.65, 0.0, 20.9], [0.0, 2.65, 22.55], [2.65, 0.0, 22.65], [0.0, 2.65, 24.31], [3.98, 1.33, 24.56], [1.33, 1.33, 24.56], [1.33, 3.98, 24.56], [3.98, 3.98, 24.56], [2.65, 0.0, 24.68], [5.3, 2.65, 26.49], [2.65, 0.0, 26.6], [-0.0, 2.65, 28.21], [3.98, 1.33, 28.43], [1.26, 1.39, 28.94], [1.32, 3.97, 28.42], [4.04, 3.91, 28.94], [2.65, 0.0, 28.47], [2.65, 5.3, 30.37], [2.65, 5.3, 44.42], [2.64, 2.65, 44.41], [1.32, 3.97, 42.12], [1.32, 1.32, 41.43], [2.64, 2.65, 39.74], [2.64, 5.3, 38.99], [3.97, 3.97, 36.8], [1.32, 3.97, 36.75], [5.3, 5.3, 34.56], [2.64, 5.3, 33.72], [1.23, 3.89, 32.15], [3.92, 4.02, 31.26], [5.3, 2.65, 44.42], [5.29, 5.3, 44.41], [3.97, 1.32, 42.12], [3.97, 3.97, 41.43], [5.29, 5.3, 39.74], [5.29, 2.65, 38.99], [1.32, 1.32, 36.8], [3.97, 1.32, 36.75], [2.64, 2.64, 34.56], [5.3, 2.64, 33.91], [4.05, 1.4, 32.16], [1.37, 1.27, 31.26]], "largest_force_eV_per_A": 0.036}, "notes_on_the_results": {"warnings": ["Alone, the slab of WO₃ carries a field, by which its bare levels were moved 0.13 eV.", "WO₃'s bare levels, and so the dipole, are those of its partly filled plane, and may be far from a real surface's. So may the line-up, where the crystals hardly bond.", "The Fermi level has reached r²SCAN's own conduction band, whose carriers hold it back, so the barriers are less sure. The edges are read just behind the relaxed atoms.", "A negative barrier's size isn't reliable, since the edges were corrected after the charge had settled, and the k-mesh misses the band's extremum. It means that there is little or no barrier, and that the other is about the gap."]}, "run_times": ["structure search with the learned potential PET-MAD and D3 (72 atoms): 187 s on 16 vCPUs (AMD EPYC).", "r²SCAN+rVV10 potentials and edges of a bulk crystal in our DFT code (8 atoms): 8 s on 16 vCPUs (Intel Xeon).", "HSE06 band edges of a bulk crystal in our DFT code (8 atoms): 5 s on 16 vCPUs (AMD EPYC).", "r²SCAN+rVV10 relaxation of a slab in our DFT code, 3 runs (24 to 72 atoms): 35 to 141 s each on 16 vCPUs (AMD EPYC).", "r²SCAN+rVV10 single point of a slab in our DFT code, 3 runs (24 to 72 atoms): 19 to 114 s each on 16 vCPUs (AMD EPYC, Intel Xeon)."]}